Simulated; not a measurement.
{"series": "Mn clusters on TiN(111), with a full layer of F in the places of the next N", "what_changes": "the number of atoms", "about": "These values are gathered from the members' own records, and the series may have further members that aren't given here. A pair of members is compared in the methods that have both. The methods disagree on it if two put it in opposite orders, each by more than any stated margin, and it's otherwise too close to tell if one is within that margin. Signs are counted likewise. A percentage is null where the mean size is within the margin. Agreement between methods doesn't show that they're right.", "quantities": [{"quantity": "heaped less flat, for the whole cluster (positive if flat is lower), in eV", "methods_and_checks": ["Slab DFT in our DFT code, on the lowest flat and heaped clusters that a search with learned potentials and DFT found. Each semilocal method relaxed those, and any hybrid's or VASP's values are single points. A positive binding is a gain. One that breaks or much stretches a bond of the slab counts as reacted, and is used only where no other was found, or where most clusters react. A cluster is heaped if an atom sits on top of others, or stands over 1.2 Å above one and clearly further from the slab, so an upright one counts. Any other is called flat, and can be tilted, puckered or even three-dimensional. Either may be a saddle. This method missed our own marks against measurements. In r²SCAN+rVV10, dimers' binding on metals had a median error of 47% (0.09 eV; always guessing the measured median gives 34%), too strong in 6 of 14, with the right sign in 10 of 11 changes over 0.1 eV. Lone atoms' binding, nearly all on metals, had a median error of 26% (0.53 eV; always guessing the measured median gives 15%), too strong in 21 of 26, with the right sign in 48 of 62 changes over 0.1 eV. Whether the flat cluster of six is the lower gave the observed wetting in 50 of 59 pairs, and wrongly said 'wets' in 9 and 'does not wet' in 0, while guessing that metals alone are wetted gets 50. No nitride, silica or passivated face was among these. The search can miss a form's lowest cluster, and the slab, its mesh or a sheet's cell can be too small. A search of twice the effort from another seed, on 25 random pairs whose surface mostly stays intact, ended over 0.1 eV lower for 8 of 129 structures and as much higher for 1 (by at most 1.2 eV, or 11% of that one's binding against free atoms). It found 6 forms that the first hadn't, and missed 3. With a denser mesh (and a metal one layer thicker) or a wider sheet, the binding per atom of 12 clusters of four against free atoms moved by at most 0.09 eV (2%). Heaped less flat moved by at most 0.11 eV (10% of its mean size), but for one case whose new search missed the lowest heap, by 2.0 eV."], "members": [{"member": "2 atoms", "note": "Its own record lists doubts.", "r²SCAN+rVV10": 0.4, "RPBE": 0.1, "PBEsol": -0.02}, {"member": "3 atoms", "note": "A reacted structure lies 1.0 eV lower in r²SCAN+rVV10. Its own record lists doubts.", "r²SCAN+rVV10": -0.17, "RPBE": -0.29, "PBEsol": -0.36}, {"member": "4 atoms", "note": "A reacted structure lies 0.6 eV lower in r²SCAN+rVV10. Its own record lists doubts.", "r²SCAN+rVV10": -0.54, "PBEsol": -0.67}, {"member": "5 atoms", "note": "A reacted structure lies 0.7 eV lower in r²SCAN+rVV10. Its own record lists doubts.", "r²SCAN+rVV10": -0.85, "PBEsol": -1.32}, {"member": "6 atoms", "note": "A reacted structure lies 1.0 eV lower in r²SCAN+rVV10. Its own record lists doubts.", "r²SCAN+rVV10": -1.15}], "agreement": {"margin": 0.05, "all methods": {"on_each_member's_sign": {"agree": 3, "disagree": 0, "too_close_to_tell": 1}, "on_each_pair's_order": {"agree": 6, "disagree": 0}}, "PBEsol against r²SCAN+rVV10": {"on_each_member's_sign": {"agree": 3, "disagree": 0, "too_close_to_tell": 1}, "on_each_pair's_order": {"agree": 6, "disagree": 0}, "mean_difference": -0.303, "mean_absolute_difference_as_percent_of_the_mean_size": 61.7, "mean_absolute_difference_in_changes_between_members_as_percent_of_their_mean_size": 30.3}, "RPBE against r²SCAN+rVV10": {"on_each_member's_sign": {"agree": 2, "disagree": 0}, "on_each_pair's_order": {"agree": 1, "disagree": 0}, "mean_difference": -0.21, "mean_absolute_difference_as_percent_of_the_mean_size": 73.7, "mean_absolute_difference_in_changes_between_members_as_percent_of_their_mean_size": 31.6}}}, {"quantity": "binding of the last atom, against a lone adatom, in eV", "methods_and_checks": ["Slab DFT in our DFT code, on the lowest flat and heaped clusters that a search with learned potentials and DFT found. Each semilocal method relaxed those, and any hybrid's or VASP's values are single points. A positive binding is a gain. One that breaks or much stretches a bond of the slab counts as reacted, and is used only where no other was found, or where most clusters react. A cluster is heaped if an atom sits on top of others, or stands over 1.2 Å above one and clearly further from the slab, so an upright one counts. Any other is called flat, and can be tilted, puckered or even three-dimensional. Either may be a saddle. This method missed our own marks against measurements. In r²SCAN+rVV10, dimers' binding on metals had a median error of 47% (0.09 eV; always guessing the measured median gives 34%), too strong in 6 of 14, with the right sign in 10 of 11 changes over 0.1 eV. Lone atoms' binding, nearly all on metals, had a median error of 26% (0.53 eV; always guessing the measured median gives 15%), too strong in 21 of 26, with the right sign in 48 of 62 changes over 0.1 eV. Whether the flat cluster of six is the lower gave the observed wetting in 50 of 59 pairs, and wrongly said 'wets' in 9 and 'does not wet' in 0, while guessing that metals alone are wetted gets 50. No nitride, silica or passivated face was among these. The search can miss a form's lowest cluster, and the slab, its mesh or a sheet's cell can be too small. A search of twice the effort from another seed, on 25 random pairs whose surface mostly stays intact, ended over 0.1 eV lower for 8 of 129 structures and as much higher for 1 (by at most 1.2 eV, or 11% of that one's binding against free atoms). It found 6 forms that the first hadn't, and missed 3. With a denser mesh (and a metal one layer thicker) or a wider sheet, the binding per atom of 12 clusters of four against free atoms moved by at most 0.09 eV (2%). Heaped less flat moved by at most 0.11 eV (10% of its mean size), but for one case whose new search missed the lowest heap, by 2.0 eV."], "members": [{"member": "2 atoms", "note": "Its own record lists doubts.", "r²SCAN+rVV10": 1.31, "PBEsol": 1.26}, {"member": "3 atoms", "note": "A reacted structure lies 1.0 eV lower in r²SCAN+rVV10. Its own record lists doubts.", "r²SCAN+rVV10": 1.29, "PBEsol": 2.09}, {"member": "4 atoms", "note": "A reacted structure lies 0.6 eV lower in r²SCAN+rVV10. Its own record lists doubts.", "r²SCAN+rVV10": 2.15, "PBEsol": 2.45}, {"member": "5 atoms", "note": "A reacted structure lies 0.7 eV lower in r²SCAN+rVV10. Its own record lists doubts.", "r²SCAN+rVV10": 1.84, "PBEsol": 2.69}, {"member": "6 atoms", "note": "A reacted structure lies 1.0 eV lower in r²SCAN+rVV10. Its own record lists doubts.", "r²SCAN+rVV10": 1.87, "PBEsol": 2.76}], "agreement": {"margin": 0.05, "PBEsol against r²SCAN+rVV10": {"on_each_member's_sign": {"agree": 5, "disagree": 0}, "on_each_pair's_order": {"agree": 6, "disagree": 2, "too_close_to_tell": 2}, "mean_difference": 0.558, "mean_absolute_difference_as_percent_of_the_mean_size": 34.2, "mean_absolute_difference_in_changes_between_members_as_percent_of_their_mean_size": 106.6}}}]}